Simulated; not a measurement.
{"step": "COOH* → CO* + OH*", "face": "IrSi(011)", "method": "r²SCAN+rVV10 single points in two plane-wave PAW programs, our DFT code and VASP 6.6.1 (at 600 eV, mostly on its GW or hard potentials, with real-space projectors and from a rough start in RPBE), on a saddle and the minima on its two sides, as rev-vdW-DF2 made them from a learned potential's path. They share the slab of 96 atoms, the k-mesh and the smearing. Both values are without spin, so that they can be compared. rev-vdW-DF2 found no moment at the saddle, though r²SCAN may have a lower, magnetic state. The minima needn't be the lowest states of the reactants and products, and a star marks what is adsorbed. This tests the programs, and says nothing of the functional's own error.", "bonded": {"before": "O to 1 Si; C to 1 Ir and 1 Si", "top": "C to 1 Ir", "after": "C to 1 Ir; O to 1 Si"}, "top_above_the_minimum_before_it_eV": {"our DFT code": 0.573, "VASP": 0.565, "difference": "0.008 eV, 1.4% of their mean size"}, "top_above_the_minimum_after_it_eV": {"our DFT code": 1.98, "VASP": 1.977, "difference": "0.003 eV, 0.2% of their mean size"}, "run_times": ["r²SCAN+rVV10 single point on a slab in our DFT code, with a search for lower electronic states, 3 runs (100 atoms): 199 to 309 s each on 16 vCPUs (AMD EPYC, Intel Xeon)."]}